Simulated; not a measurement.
{"material": "amorphous Ge₂₃Si₁₃Te₄₂.₂Se₂₁.₈", "family": "chalcogenide glasses", "design": {"Ge": 23, "As": 0, "Sb": 0, "Si": 13, "Ga": 0, "chalcogens": {"Te": 66, "Se": 34}}, "nominal_atomic_percent": {"Ge": 23, "Si": 13, "Te": 42.24, "Se": 21.76}, "method": "One small cell of this glass, which a learned potential quenched from the melt. r²SCAN-D3 in the DFT code relaxed the atoms without spin, in a cell whose volume the potential had set, and HSE06 was run on the result. A gap lies between a cell's highest filled and lowest empty levels at Γ. The gap without tail states leaves about four orbitals per hundred atoms out of each band. The formation energy is from the elements' crystals, with no correction. The quench is many orders of magnitude faster than any real melt's, and the glass has no hydrogen or pores, so a deposited film may be denser or lighter. This composition may crystallise or unmix when it is really melted. In tests r²SCAN-D3 lowered the potential's resting cells by 20 to 75 meV/atom, so the potential's structures are approximate.", "check_against_measurements": "None of these values has been checked against measurements.", "atoms_in_the_cell": {"Ge": 18, "Se": 17, "Si": 10, "Te": 33}, "shows_crystalline_order": false, "formation_energy_ev_per_atom": -0.067, "r2scan_gap_ev": 0.675, "r2scan_gap_without_tail_states_ev": 1.19, "hse06_gap_ev": 0.972, "hse06_gap_without_tail_states_ev": 1.568, "relaxation": {"converged": true, "steps": 16, "energy_change_ev": -1.601, "largest_force_left_ev_per_angstrom": 0.042}, "structure_from_the_learned_potential": {"cubic_cell_side_angstrom": 13.788, "positions_angstrom": {"Ge": [[6.354, 3.283, 4.096], [9.108, 6.471, 8.492], [11.473, 2.186, 12.846], [9.016, 2.047, 13.105], [1.891, 7.135, 7.776], [5.536, 13.252, 5.499], [2.713, 3.895, 9.232], [2.49, 9.655, 3.108], [12.186, 4.35, 8.093], [3.229, 0.538, 9.786], [3.647, 8.808, 8.303], [9.806, 4.741, 4.803], [5.833, 8.569, 9.441], [6.678, 10.198, 7.711], [1.956, 0.01, 11.95], [13.749, 10.397, 6.296], [10.381, 10.853, 8.62], [3.773, 11.495, 4.665]], "Se": [[8.529, 1.745, 1.683], [10.838, 11.907, 1.314], [2.244, 8.7, 12.47], [8.498, 9.73, 3.489], [4.642, 1.806, 5.745], [7.665, 13.422, 4.362], [8.005, 0.615, 11.416], [4.512, 9.514, 1.652], [5.187, 6.552, 13.315], [1.887, 5.206, 11.022], [10.161, 7.183, 10.594], [9.697, 11.089, 10.921], [7.098, 12.068, 0.798], [9.887, 3.843, 9.172], [12.067, 4.445, 12.258], [3.059, 5.131, 7.239], [9.022, 8.877, 0.164]], "Si": [[8.862, 10.762, 1.479], [3.319, 1.517, 3.915], [3.563, 7.912, 0.383], [12.237, 10.603, 2.637], [7.054, 0.088, 2.227], [10.154, 4.98, 11.146], [3.545, 5.068, 2.59], [9.54, 8.091, 2.268], [3.651, 10.335, 11.741], [9.749, 13.323, 10.436]], "Te": [[0.231, 6.678, 9.747], [0.699, 10.998, 1.561], [9.84, 13.3, 7.888], [12.194, 2.138, 6.444], [4.795, 2.676, 10.126], [1.836, 3.527, 3.58], [1.846, 6.791, 1.848], [12.826, 10.003, 8.711], [8.152, 4.448, 12.579], [12.086, 0.674, 10.712], [13.059, 1.414, 0.973], [4.879, 9.317, 5.906], [11.872, 11.604, 4.92], [3.719, 12.364, 13.21], [1.944, 12.3, 6.496], [0.837, 8.031, 5.519], [4.651, 0.926, 1.839], [13.539, 12.384, 11.928], [6.207, 12.757, 8.006], [6.048, 9.585, 11.79], [1.511, 2.157, 13.388], [7.999, 3.523, 6.186], [5.179, 5.741, 4.319], [1.251, 1.851, 8.623], [2.739, 10.972, 9.456], [11.237, 6.297, 6.382], [11.545, 2.996, 3.969], [6.494, 6.108, 9.286], [8.71, 5.753, 2.606], [9.018, 9.238, 7.097], [4.779, 4.185, 0.571], [1.292, 0.029, 4.155], [12.026, 8.066, 2.666]]}}, "structure_relaxed_by_dft": {"cubic_cell_side_angstrom": 13.788, "positions_angstrom": {"Ge": [[6.467, 3.376, 4.251], [8.951, 6.349, 8.403], [11.485, 2.351, 12.869], [9.003, 2.069, 12.974], [1.764, 7.31, 7.994], [5.693, 13.055, 5.51], [2.297, 3.92, 9.34], [2.257, 9.584, 2.849], [12.373, 4.336, 8.101], [3.625, 0.644, 9.827], [3.594, 8.916, 8.484], [9.823, 4.579, 4.951], [5.789, 8.632, 9.556], [6.736, 9.991, 7.733], [2.04, 0.319, 11.775], [0.022, 10.397, 6.218], [10.354, 10.98, 8.253], [3.859, 11.354, 4.593]], "Se": [[8.758, 1.55, 1.55], [10.708, 11.725, 1.364], [2.533, 8.563, 12.247], [8.459, 9.667, 3.681], [4.8, 1.625, 5.791], [7.793, 13.417, 4.337], [8.168, 0.51, 11.342], [4.4, 9.649, 1.625], [5.527, 6.625, 13.781], [1.372, 5.359, 10.984], [9.992, 7.137, 10.6], [10.011, 11.275, 10.673], [7.072, 11.978, 0.837], [10.202, 3.594, 9.38], [11.894, 4.664, 12.61], [2.469, 5.166, 7.308], [8.715, 8.656, 0.376]], "Si": [[8.731, 10.587, 1.602], [3.405, 1.465, 3.978], [3.705, 7.936, 0.341], [12.246, 10.37, 2.448], [7.139, 0.049, 2.2], [10.118, 4.979, 11.195], [3.629, 5.092, 2.735], [9.355, 7.908, 2.463], [3.644, 10.508, 11.748], [9.968, 13.491, 10.178]], "Te": [[13.691, 7.081, 9.789], [0.534, 10.816, 1.159], [10.239, 13.599, 7.626], [12.309, 2.074, 6.532], [4.423, 3.139, 10.549], [1.905, 3.411, 3.566], [1.927, 6.763, 1.756], [12.876, 10.282, 8.611], [7.988, 4.368, 12.428], [12.153, 1.081, 10.587], [13.047, 1.46, 0.919], [4.785, 9.213, 6.054], [12.038, 11.522, 4.721], [3.398, 12.42, 13.314], [2.067, 12.341, 6.379], [0.986, 8.074, 5.608], [4.733, 0.918, 1.856], [13.576, 12.742, 11.659], [6.446, 12.552, 7.981], [6.113, 10.076, 11.663], [1.525, 2.338, 13.428], [7.902, 3.742, 6.492], [5.09, 5.661, 4.648], [1.51, 1.632, 8.434], [2.564, 11.072, 9.509], [11.592, 6.015, 6.177], [11.13, 2.48, 4.119], [6.28, 6.223, 9.073], [8.79, 5.455, 2.634], [9.027, 8.848, 7.128], [4.728, 4.261, 0.606], [1.358, 13.749, 4.088], [11.862, 7.891, 2.595]]}}, "run_times": ["a learned potential's quench at 0.5 K/ps in LAMMPS, 4 melts to a run, 4 runs (400 atoms): 7,112 to 7,381 s each on 4 vCPUs (AMD EPYC).", "a learned potential's quench of 6 small cells in LAMMPS (78 atoms): 236 s on 4 vCPUs (AMD EPYC).", "r²SCAN-D3 relaxation, 6 runs (78 to 79 atoms): 113 to 259 s each on 16 vCPUs (AMD EPYC, Intel Xeon).", "r²SCAN-D3 single point, 6 runs (78 to 79 atoms): 10 to 17 s each on 16 vCPUs (AMD EPYC, Intel Xeon).", "HSE06 single point, 6 runs (78 to 79 atoms): 30 to 50 s each on 16 vCPUs (AMD EPYC)."]}